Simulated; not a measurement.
{"material": "amorphous Si₇₂Sc₂₈ oxynitride with 28% N", "family": "silicate, aluminate and oxynitride glasses", "design": {"Al": 0, "Mg": 0, "Sr": 0, "La": 0, "Y": 0, "Sc": 28, "Ta": 0, "Ti": 0, "nitrogen": 28}, "nominal_atomic_percent": {"Si": 27.36, "Sc": 10.64, "O": 44.64, "N": 17.36}, "method": "One small cell of this glass, which a learned potential quenched from the melt. r²SCAN in the DFT code relaxed the atoms without spin, in a cell whose volume the potential had set, and HSE06 was run on the result. A gap lies between a cell's highest filled and lowest empty levels at Γ, so tail and defect states count. The formation energy is from the elements' crystals and O₂ and N₂ molecules, with no correction. The quench is many orders of magnitude faster than any real melt's, and the glass has no hydrogen or pores, so a deposited film may be denser or lighter. This composition may crystallise, unmix or lose nitrogen when it is really melted.", "check_against_measurements": "None of these values has been checked against measurements.", "atoms_in_the_cell": {"N": 14, "O": 35, "Sc": 8, "Si": 22}, "shows_crystalline_order": false, "formation_energy_ev_per_atom": -2.51, "r2scan_gap_ev": 2.975, "hse06_gap_ev": 4.176, "relaxation": {"converged": true, "steps": 8, "energy_change_ev": -0.165, "largest_force_left_ev_per_angstrom": 0.042}, "structure_from_the_learned_potential": {"cubic_cell_side_angstrom": 10.038, "positions_angstrom": {"N": [[2.205, 0.473, 1.553], [5.763, 9.692, 5.347], [5.726, 8.764, 7.981], [0.489, 1.942, 3.18], [7.409, 1.811, 5.055], [4.428, 5.181, 5.137], [7.43, 1.987, 8.034], [0.89, 9.439, 4.008], [4.428, 5.94, 2.512], [8.159, 9.347, 3.938], [7.362, 7.27, 6.033], [4.978, 2.596, 4.749], [2.656, 3.763, 3.713], [0.013, 4.681, 3.801]], "O": [[2.952, 1.073, 4.128], [4.542, 1.21, 7.462], [5.83, 0.872, 2.853], [8.02, 1.668, 0.647], [9.763, 7.216, 2.998], [3.327, 9.19, 6.517], [9.802, 5.384, 7.516], [6.651, 4.853, 3.726], [9.066, 5.493, 0.04], [5.0, 6.415, 7.362], [3.632, 4.772, 0.424], [4.802, 7.088, 0.011], [2.636, 2.54, 6.289], [2.42, 5.683, 6.807], [5.947, 9.326, 0.712], [9.438, 9.559, 1.688], [9.152, 3.11, 6.323], [1.492, 5.005, 9.237], [6.343, 7.545, 3.536], [9.891, 3.1, 9.217], [0.167, 0.491, 6.464], [1.107, 7.828, 7.747], [0.472, 0.394, 9.357], [2.22, 6.437, 3.818], [6.944, 4.056, 9.757], [4.325, 3.946, 7.572], [2.386, 7.224, 0.913], [1.413, 3.484, 1.337], [2.749, 2.607, 9.093], [5.455, 1.963, 0.095], [3.7, 9.496, 9.655], [7.167, 6.561, 8.745], [6.944, 6.108, 1.402], [6.814, 4.161, 6.19], [0.334, 6.688, 5.523]], "Sc": [[8.704, 5.13, 5.587], [9.321, 1.099, 4.764], [7.403, 0.057, 1.816], [1.798, 9.002, 0.088], [9.535, 1.515, 8.017], [4.358, 0.773, 1.16], [0.186, 1.548, 0.931], [1.467, 9.099, 6.095]], "Si": [[7.559, 2.657, 6.509], [1.013, 6.404, 7.05], [9.969, 4.686, 9.041], [3.723, 6.333, 0.965], [7.432, 5.57, 9.999], [6.945, 8.42, 4.821], [4.009, 5.335, 6.78], [6.925, 2.414, 9.618], [5.079, 8.613, 9.553], [2.36, 3.903, 0.019], [1.703, 0.642, 3.149], [6.109, 6.137, 2.782], [3.421, 5.338, 3.761], [5.745, 4.124, 4.9], [9.589, 8.818, 3.164], [3.588, 2.502, 7.651], [3.271, 2.535, 4.755], [5.962, 1.162, 4.476], [1.064, 3.553, 3.057], [4.825, 9.722, 6.828], [0.625, 6.235, 3.909], [6.412, 7.235, 7.443]]}}, "structure_relaxed_by_dft": {"cubic_cell_side_angstrom": 10.038, "positions_angstrom": {"N": [[2.22, 0.469, 1.592], [5.745, 9.7, 5.357], [5.72, 8.776, 7.999], [0.506, 1.942, 3.193], [7.42, 1.797, 5.053], [4.423, 5.171, 5.133], [7.421, 1.99, 8.042], [0.883, 9.466, 4.055], [4.443, 5.956, 2.509], [8.163, 9.351, 3.972], [7.294, 7.284, 6.031], [5.007, 2.604, 4.725], [2.667, 3.782, 3.669], [0.027, 4.677, 3.732]], "O": [[2.964, 1.097, 4.144], [4.566, 1.247, 7.455], [5.848, 0.851, 2.857], [8.016, 1.625, 0.633], [9.795, 7.24, 2.979], [3.33, 9.227, 6.545], [9.814, 5.351, 7.497], [6.671, 4.884, 3.726], [9.049, 5.478, 0.011], [4.941, 6.45, 7.363], [3.626, 4.769, 0.428], [4.805, 7.083, 0.01], [2.667, 2.587, 6.265], [2.402, 5.673, 6.782], [5.961, 9.297, 0.728], [9.445, 9.566, 1.72], [9.129, 3.123, 6.296], [1.475, 5.028, 9.255], [6.354, 7.578, 3.504], [9.876, 3.075, 9.189], [0.161, 0.541, 6.486], [1.062, 7.825, 7.656], [0.486, 0.367, 9.405], [2.227, 6.441, 3.825], [6.924, 4.036, 9.79], [4.349, 3.971, 7.582], [2.388, 7.21, 0.953], [1.409, 3.46, 1.301], [2.733, 2.639, 9.053], [5.438, 1.957, 0.114], [3.71, 9.485, 9.702], [7.132, 6.528, 8.729], [6.964, 6.133, 1.395], [6.825, 4.15, 6.164], [0.278, 6.621, 5.478]], "Sc": [[8.754, 4.998, 5.53], [9.336, 1.118, 4.79], [7.409, 0.022, 1.837], [1.82, 9.02, 0.204], [9.502, 1.439, 8.08], [4.403, 0.737, 1.206], [0.187, 1.526, 0.937], [1.474, 9.151, 6.125]], "Si": [[7.538, 2.64, 6.508], [0.979, 6.393, 6.995], [9.964, 4.666, 9.023], [3.729, 6.33, 0.963], [7.418, 5.553, 9.992], [6.92, 8.436, 4.829], [3.994, 5.345, 6.773], [6.911, 2.398, 9.63], [5.083, 8.608, 9.567], [2.357, 3.916, 10.033], [1.712, 0.645, 3.185], [6.123, 6.162, 2.776], [3.434, 5.352, 3.754], [5.756, 4.138, 4.884], [9.593, 8.835, 3.198], [3.6, 2.532, 7.631], [3.297, 2.573, 4.73], [5.974, 1.151, 4.478], [1.075, 3.532, 3.02], [4.83, 9.741, 6.842], [0.633, 6.233, 3.874], [6.379, 7.241, 7.442]]}}, "run_times": ["a learned potential's quench at 7 K/ps in LAMMPS, 4 melts to a run, 4 runs (400 atoms): 3,137 to 3,172 s each on 4 vCPUs (Intel Xeon).", "a learned potential's quench of 6 small cells in LAMMPS (79 atoms): 176 s on 4 vCPUs (Intel Xeon).", "r²SCAN relaxation, 6 runs (79 atoms): 30 to 69 s each on 16 vCPUs (Intel Xeon).", "r²SCAN single point, 6 runs (79 atoms): 5 to 13 s each on 16 vCPUs (AMD EPYC, Intel Xeon).", "HSE06 single point, 6 runs (79 atoms): 11 to 38 s each on 16 vCPUs (AMD EPYC, Intel Xeon)."]}